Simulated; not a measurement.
{"formula": "YPd2Zn", "space_group": "P6_3/mmc", "property": "plasma frequency and Fermi velocity", "method": {"name": "r²SCAN", "program": "The DFT code and BoltzTraP2 26.3.1", "known_error": "In our tests on 28 metals, its plasma frequencies missed the measured ones by 13% in the median and were mostly too high, most of all in the magnets Fe and FeSn, at 1.7 and 2.6 times the measured."}, "notes": ["BoltzTraP2 interpolated the bands from 135 irreducible k-points. The sums over the Fermi surface are at 300 K, without spin–orbit coupling. The plasma frequency is Drude's, unscreened. All electrons are taken to have one mean free path λ, which isn't calculated. Correlations that make electrons heavier are left out."], "values": {"plasma_frequency_eV": 4.72, "rms_fermi_velocity_1e5_m_per_s": 6.01, "resistivity_times_mean_free_path_1e-16_ohm_m2": 13.8, "lowest_plasma_frequency_eV": 3.98, "highest_plasma_frequency_eV": 5.05, "resistivity_times_mean_free_path_along_best_axis_1e-16_ohm_m2": 12.4, "resistivity_times_mean_free_path_along_worst_axis_1e-16_ohm_m2": 17.8}, "structure": {"cell": {"a": 4.364, "c": 8.972}, "sites": [["Y", "2c", "1/3", "2/3", 0.25], ["Pd", "4f", "1/3", "2/3", 0.581], ["Zn", "2a", 0, 0, 0]], "relaxed_in": "r²SCAN", "starting_structure": "a guess, made by putting other elements into another crystal's structure, and relaxing or resizing it with learned potentials"}, "ground_state": {"method": "r²SCAN", "program": "dft", "energy_above_hull_meV_per_atom": 0, "magnetic_order": "none"}, "notes_on_the_results": {"notes": ["The plasma frequency is 5.05 eV in the ab plane and 3.98 along c, with a root mean square of 4.72. On their own k-mesh, these sums have 0.44 states per eV and atom at the Fermi level.", "The resistivity times λ is 12.4 × 10⁻¹⁶ Ω m² in the ab plane and 17.8 along c, with a harmonic mean of 13.8."]}, "run_times": {"this_property": ["r²SCAN single point with band energies, 2 runs (8 atoms, 405 k-points): 14 s (bands at 64 k-points) and 21 s (bands at 135 k-points) on 4 vCPUs (AMD EPYC).", "r²SCAN single point with band energies (8 atoms, 405 k-points, bands at 320 k-points): 10 s on 16 vCPUs (AMD EPYC).", "BoltzTraP2, band interpolation and Boltzmann transport, 2 runs (8 atoms, 5 bands): 7 s (135 irreducible k-points) and 9 s (64 irreducible k-points) on 4 vCPUs (AMD EPYC).", "Together these used 6.1 vCPU-minutes."]}}